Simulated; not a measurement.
{"formula": "La2AlSi", "space_group": "Pmc2_1", "property": "orbital make-up of the electronic states", "method": {"name": "r²SCAN, with Löwdin's projections of the states", "program": "our DFT code", "known_error": "In our tests on 61 crystals, our DFT code and VASP agreed within 0.05 eV on a centre and 1 point on a share nine times in ten, but another choice of orbitals often changes a share by 10 to 60% of itself, and typically moves a centre by 0.1 eV, or by 0.3 for an early metal's d and 0.7 for a metal's p."}, "notes": ["Our DFT code projects the states on free atoms' orbitals, made orthogonal by Löwdin's method, and our own script averages over energy, so counts and shares are approximate.", "A shell's centre is the mean energy of the middle 80% of its filled states, over all its element's atoms, and its marks are the means around their 10% and 90% points. Its count includes its share of the bonds, so a formally empty shell has one too.", "Energies are from the Fermi level, and states are counted down to −12 eV, or −17 for La 5d, Al 3p and Si 3p. A shell may have gaps between its marks, so its centre is a mean and needn't be a level. Weight in a distant band can pull a mark far out, and the centre too.", "Densities of states are of both spins, and are converged to about 5%, except beside narrow peaks and in dips. Those at the Fermi level are averaged over about 0.1 eV, so beside a steep edge they take in its tail.", "The rest of the states lies in shells that aren't named, such as most elements' outer s, or in no orbital, as between the atoms. Most metals' empty p shells aren't projected on, so their neighbours' counts and shares take in part of that weight.", "The d shell of La is wide enough to take in part of the neighbours' states, so its weight in the filled states and at the Fermi level can be too high.", "The f shell of La is empty in the free atom, so its count is mixed in from other states, and its weight in the filled states and at the Fermi level depends much on the projection.", "The remaining notes are on the crystal's structure and ground state.", "r²SCAN can give a metal moments that are too large, or that the real one lacks, and can choose the wrong order."], "caution": "The crystal's structure or ground state is in some doubt; see the notes after the results.", "structure": {"cell": {"a": 4.171, "b": 6.2, "c": 8.589}, "sites": [["La", "2a", 0, 0.1306, 0], ["La", "2b", 0.5, 0.3556, 0.3572], ["Al", "2a", 0, 0.3645, 0.6502], ["Si", "2b", 0.5, 0.1358, 0.7125]], "relaxed_in": "r²SCAN", "starting_structure": "a guess, made by putting other elements into another crystal's structure, and relaxing or resizing it with learned potentials"}, "values": {"filled_shells": {"La 5d": {"electrons_per_atom": 2.1, "centre_eV": -1.51, "lower_mark_eV": -5.3, "upper_mark_eV": -0.3}, "La 4f": {"electrons_per_atom": 0.1, "centre_eV": -1.23, "lower_mark_eV": -3.9, "upper_mark_eV": -0.2}, "Al 3p": {"electrons_per_atom": 2.1, "centre_eV": -1.9, "lower_mark_eV": -6.6, "upper_mark_eV": -0.4}, "Si 3p": {"electrons_per_atom": 3.0, "centre_eV": -2.11, "lower_mark_eV": -4.6, "upper_mark_eV": -0.9}}, "states_at_the_fermi_level_per_eV_per_atom": 0.45, "mean_states_per_eV_per_atom_in_ranges_from_the_fermi_level": {"−1.5 to 0 eV": 0.83, "−0.3 to 0 eV": 0.71, "0 to 0.3 eV": 0.45, "0 to 1.5 eV": 0.73}, "shares_at_the_fermi_level_percent": {"La 5d": 65, "Al 3p": 15, "Si 3p": 6, "La 4f": 5, "the rest": 8}, "states_at_the_fermi_level_per_eV_per_atom_of_its_element": {"La 5d": 0.59, "La 4f": 0.047, "Al 3p": 0.27, "Si 3p": 0.11}}, "ground_state": {"method": "r²SCAN", "program": "our DFT code", "energy_above_hull_meV_per_atom": 6, "magnetic_order": "antiferromagnetic", "kind_of_order_is_decided_in_this_method": false}, "notes_on_the_results": {"notes": ["Within 1.5 eV of the Fermi level the density of states, per eV and atom and averaged over about 0.1 eV, is highest (1.17) at −1.15 eV. It stays above half of that from −2.18 to −0.98 eV, which reaches beyond those 1.5 eV. Within 1.5 eV of the Fermi level it is lowest (0.43) at +0.10 eV.", "The remaining notes are on the crystal's structure and ground state.", "The crystal lies 6 meV per atom above another structure of this formula, one built by analogy with a form of Pr₂AlSi, in space group Amm2.", "The magnetic order is undecided, since the lowest states are too close to rank with confidence."]}, "run_times": {"this_property": ["Our DFT code, r²SCAN single point with density of states (16 atoms, 108 k-points, 768-point k-mesh for the density of states, spin-polarised): 3.2 min on 16 vCPUs (Intel Xeon)."]}}